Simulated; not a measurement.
{"formula": "Rb2PoSe4", "space_group": "C2/m", "property": "effective masses", "method": {"name": "r²SCAN+rVV10 without spin–orbit coupling or phonons, as the bare bands' conductivity masses, averaged over each edge's carriers at 300 K", "program": "The DFT code and BoltzTraP2 26.3.1", "known_error": "In our tests against HSE06 with spin–orbit coupling, r²SCAN's mean masses were 8% off for the electrons of 12 semiconductors and 13% off for the holes of nine, which were mostly too light."}, "notes": ["A carrier's mass is the harmonic mean over directions.", "The distance to the next band is the least at one k-point, among the states within 0.1 eV of the edge.", "Spin–orbit coupling on its heavy atoms can change the masses markedly.", "Coordinates of k are in the reciprocal axes of the conventional cell.", "The remaining notes are on the crystal's structure and ground state.", "Nearly all the compounds of Po from which the hull is built are copies of like elements' compounds, so a missing competing phase is likelier than usual."], "caution": "Some of these results are doubtful; see the notes after them.", "values": {"electron_mass_mₑ": 0.51, "electron_masses_by_direction_mₑ": {"at 21° from [101]": 0.19, "at 20° from [10−1]": 2.0, "along b": 6.4}, "electron_density_of_states_mass_mₑ": 1.7, "effective_density_of_conduction_states_at_300_K_per_cm3": 5.5e+19, "conduction_bottom_at": "near k = (1, 0.17, −0.5)", "distance_to_the_next_conduction_band_eV": 0.69, "hole_mass_mₑ": 0.6, "hole_masses_by_direction_mₑ": {"along b": 0.34, "at 9° from the normal to the ab plane": 0.7, "at 9° from a": 1.6}, "hole_density_of_states_mass_mₑ": 0.7, "effective_density_of_valence_states_at_300_K_per_cm3": 1.5e+19, "valence_top_at": "Γ", "distance_to_the_next_valence_band_eV": 0.61}, "structure": {"cell": {"a": 11.004, "b": 8.615, "c": 5.332, "beta": 115.89}, "sites": [["Rb", "4i", 0.3257, 0, 0.6759], ["Po", "2a", 0, 0, 0], ["Se", "8j", 0.0859, 0.2413, 0.7344]], "relaxed_in": "r²SCAN+rVV10", "starting_structure": "a guess, made by putting other elements into another crystal's structure, with its cell estimated from like compounds, by learned potentials and a fit to DFT's volumes"}, "ground_state": {"method": "r²SCAN+rVV10", "program": "dft", "energy_above_hull_meV_per_atom": 0, "magnetic_order": "none"}, "notes_on_the_results": {"notes": ["HSE06 puts the conduction bottom at zone-boundary point k = (1, 0, −0.5), so the electrons' masses may differ from these.", "The remaining notes are on the crystal's structure and ground state.", "Spin–orbit coupling narrows the gap in r²SCAN+rVV10 little, if at all. In our tests on such compounds of Pb, Bi or Po, that gap was typically 20 to 30% narrower than HSE06's, which may itself be too wide."]}, "run_times": {"this_property": ["r²SCAN+rVV10 single point with band energies, 2 runs (7 atoms, 45 k-points): 20 s (bands at 1 k-point) and 47 s (bands at 78 k-points) on 4 vCPUs (Intel Xeon).", "r²SCAN+rVV10 single point with band energies, 4 runs (7 atoms, 45 k-points): from 22 s (bands at 290 k-points) to 30 s (bands at 320 k-points) on 16 vCPUs (Intel Xeon), summing to 1.8 min.", "BoltzTraP2, band interpolation and Boltzmann transport (7 atoms, 3 bands, 591 irreducible k-points): 8 s on 4 vCPUs (AMD EPYC).", "Together these used 33 vCPU-minutes."]}}